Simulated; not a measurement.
{"title": "Diffusion of Ti through MoSi₂, as an interstitial", "series": ["Guests in MoSi₂, between the sites", "Ti in silicides, between the sites"], "method": "Plane-wave PAW DFT in our DFT code, in a neutral periodic cell of the ideal crystal, of fixed size, at 0 K, with no zero-point energy or spin–orbit coupling. The learned potential PET-OMat-S 1.0 proposed starting structures, and gives none of the values. r²SCAN relaxed them with quicker settings: a 2×2×2 k-mesh, a smearing of 0.2 eV, coarser grids, larger cores for a host's late metals, and plane waves that fade out around 390 eV. r²SCAN's energies are single points at those structures, on a 5×5×5 mesh (interpolated from a coarser one) with that cutoff at 450 eV and a search for lower electronic and magnetic states, and are extrapolated from a smearing of 0.1 eV to none. PBEsol, RPBE and optB86b-vdW gave single points on the coarse mesh, with spin only where r²SCAN has moments and with those structures stretched to each one's own lattice, and take r²SCAN's correction for the mesh.", "search": "The potential found 8 forms and tried 52 paths between them. r²SCAN then made 14 relaxations, screened the saddles that could matter by single points, and made 6 climbing-image elastic bands, from bent starts. No saddle's vibrations were calculated. The search lets the guest push out a host atom that stays near, but adds no other defect to the ideal crystal. This is diffusion through the perfect lattice, while in a real film grain boundaries are often much faster.", "definitions": "The migration barrier is the highest saddle of the lowest path found on which the guest can travel without end, over the defect's lowest form. The highest saddle over the guest's own element is the solution energy plus the barrier. The guest comes from hexagonal close-packed Ti. A relaxation volume is by how much the defect would swell the crystal at a fixed shape (which the bulk modulus also assumes), and directions are on the conventional cell's three axes.", "known_errors": "Interstitials' barriers in compounds haven't been checked against measurements. In tests, a final mesh 1.6 times as dense moved 9 barriers by 0.01 eV on average (0.4% of their size, and 0.03 eV at most), and 21 vacancies' formation energies by 0.03 eV on average (1.4% of their size, and 0.13 eV at most). Cells of twice the size moved 14 barriers by 0.09 eV on average (3.0% of their size, and 0.39 eV at most), and 12 vacancies' formation energies by 0.07 eV on average (2.3% of their size, and 0.29 eV at most). VASP in our DFT code's place moved 7 barriers by 0.01 eV on average (0.3% of their size, and 0.02 eV at most), and 4 vacancies' formation energies by 0.01 eV on average (0.3% of their size, and 0.02 eV at most). The search can miss a lower path or form. Of 53 routes that a test searched again, twice as hard and with other potentials, 4 ended with a saddle or a resting form over 0.1 eV lower, and 2 with one that much higher, by up to 23% of the barrier. ", "host": {"name": "MoSi₂", "structure": "tetragonal MoSi₂ type", "space_group": "I4/mmm (139)", "r²SCAN lattice constants, Å": [3.202, 3.202, 7.819], "r²SCAN bulk modulus, GPa": 219, "supercell": "192 sites, at least 15.01 Å from their images", "formation energy, eV per atom": {"r²SCAN": -0.47, "PBEsol": -0.6, "RPBE": -0.46, "optB86b-vdW": -0.46}, "r²SCAN mean Bader charges, e": {"Mo": 0.15, "Si": -0.08}, "r²SCAN chemical potentials, in eV from the pure elements'": {"Mo-rich": {"Mo": 0.0, "Si": -0.71}, "Si-rich": {"Mo": -1.41, "Si": 0.0}}}, "values": {"migration barrier, eV": {"r²SCAN": 1.23, "PBEsol": 1.1, "RPBE": 1.14, "optB86b-vdW": 1.11}, "solution energy, eV": {"r²SCAN": 5.79, "PBEsol": 5.78, "RPBE": 5.53, "optB86b-vdW": 5.41}, "highest saddle over the guest's own element, eV": {"r²SCAN": 7.02, "PBEsol": 6.87, "RPBE": 6.66, "optB86b-vdW": 6.52}, "directions": "That barrier is for travel within the (0 0 1) plane or any equivalent.", "migration barrier in all three dimensions, eV": {"r²SCAN": 3.23, "PBEsol": 2.86, "RPBE": 2.91, "optB86b-vdW": 2.83}, "agreement": "r²SCAN, PBEsol, RPBE and optB86b-vdW put the migration barrier from 1.10 to 1.23 eV, a spread of 11% of r²SCAN's value."}, "rates": {"about": "Each is log₁₀ of a rate in s⁻¹, as ν exp(−E/kT) with that functional's energy. ν is 7.8 THz, the frequency in a sine-shaped well of the limiting hop's r²SCAN height, length and mass. That leaves out the entropy and the number of equivalent hops, which can add two or more decades, and an error of 0.1 eV is 0.75 decades at 400 °C.", "one interstitial's passages over the highest saddle": {"100 °C": {"r²SCAN": -3.8, "PBEsol": -1.9, "RPBE": -2.4, "optB86b-vdW": -2.1}, "400 °C": {"r²SCAN": 3.6, "PBEsol": 4.7, "RPBE": 4.4, "optB86b-vdW": 4.6}, "800 °C": {"r²SCAN": 7.1, "PBEsol": 7.7, "RPBE": 7.6, "optB86b-vdW": 7.7}}}, "the lowest form, in r²SCAN": {"form": "The guest lies off the sites, 0.7 Å from the nearest. Empty or shared site: Si (0.7 Å from the guest). An atom of Si (2.3 Å from the guest) lies off the sites, 2.18 Å from an atom of Si.", "guest's nearest atoms' distances, Å": {"Si": [2.33, 2.44, 2.44, 2.58, 2.68], "Mo": [2.44, 2.44, 2.73]}, "guest's moment, μB": 0.0, "relaxation volume, Å³": 24.4, "atoms around the guest (x y z from it, Å)": "Si 2.25 0.00 0.60; Mo -1.01 -1.70 -1.43; Mo -1.01 1.70 -1.43; Si -0.95 -1.77 1.39; Si -0.95 1.77 1.39; Si -2.58 0.00 -0.08; Si 0.69 0.00 -2.59; Mo 0.73 0.00 2.63; Mo 2.31 -1.62 -1.30; Mo 2.31 1.63 -1.30; Si 0.65 -3.22 -0.08; Si 0.65 3.22 -0.08; Si 2.28 -2.04 1.36; Si 2.28 2.05 1.36"}, "the highest saddle, in r²SCAN": {"on a hop in which": "an atom of Si moves 1.36 Å and the guest moves 1.02 Å", "guest's nearest atoms' distances, Å": {"Si": [2.09, 2.11, 2.6, 2.6, 2.65, 2.69], "Mo": [2.44, 2.5]}, "guest's moment, μB": 0.0, "relaxation volume, Å³": 26.0, "atoms around the guest (x y z from it, Å)": "Si 1.35 1.33 -0.88; Si -1.11 -1.73 0.47; Mo 0.99 0.94 2.02; Mo -0.87 -0.93 -2.16; Si -0.71 2.42 0.62; Si -2.37 0.75 -0.77; Si 2.47 -0.74 0.62; Si 0.90 -2.41 -0.81; Mo -2.34 0.76 1.87; Mo 0.83 -2.41 1.88; Mo -0.68 2.39 -2.05; Mo 2.44 -0.73 -2.04; Si -0.73 -0.78 3.10"}, "path": {"about": "Energies here are r²SCAN's with the quicker settings, over form A, which is the lowest with the final ones. These hops can be repeated without end, and each round advances the guest by 1.6 Å along [0 1 0] on average.", "forms": {"A": {"energy, eV": 0.0, "form": "The guest lies off the sites, 0.7 Å from the nearest. Empty or shared site: Si (0.7 Å from the guest). An atom of Si (2.3 Å from the guest) lies off the sites, 2.18 Å from an atom of Si."}, "B": {"energy, eV": 1.17, "form": "The guest lies off the sites, 1.31 Å from the nearest. Empty or shared sites: Si (1.3 Å from the guest), Si (1.3 Å from the guest). An atom of Si lies off the sites, 2.08 Å from the guest. An atom of Si lies off the sites, 2.08 Å from the guest."}}, "hops": [{"from": "A", "to": "B", "in which": "an atom of Si moves 1.36 Å and the guest moves 1.02 Å", "top, eV": 1.27}, {"from": "B", "to": "A", "in which": "an atom of Si moves 1.36 Å and the guest moves 1.02 Å", "top, eV": 1.27}]}, "run_times": ["r²SCAN relaxation of the perfect supercell, in our DFT code (192 atoms): 129 s on 16 vCPUs (AMD EPYC).", "r²SCAN single points at the full cutoff, on the fine mesh with a search for lower electronic states, and on the coarse mesh, in our DFT code, 4 runs (192 to 193 atoms): 718 to 1,551 s each on 32 vCPUs (AMD EPYC, Intel Xeon).", "single points in PBEsol, RPBE, optB86b-vdW, in our DFT code, 2 runs (192 to 193 atoms): 216 to 945 s each on 8 vCPUs (AMD EPYC).", "relaxations of a reference crystal or molecule in each functional, in our DFT code, 8 runs (1 to 8 atoms): 5 to 59 s each on 8 vCPUs (AMD EPYC).", "a search for forms and paths with the learned potential PET-OMat-S 1.0, which only proposes structures (193 atoms): 756 s on 8 vCPUs (AMD EPYC).", "a stretch of the search for the lowest path, which is many r²SCAN relaxations and elastic bands, in our DFT code, 5 runs (193 atoms): 4 to 9,094 s each on 16 vCPUs (AMD EPYC, Intel Xeon)."]}